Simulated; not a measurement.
{"formula": "Ba6Lu2Mo3O18", "space_group": "R-3m", "property": "orbital make-up of the electronic states", "method": {"name": "r²SCAN, with Löwdin's projections of the states", "program": "our DFT code", "known_error": "In our tests on 61 crystals, our DFT code and VASP agreed within 0.05 eV on a centre and 1 point on a share nine times in ten, but another choice of orbitals often changes a share by 10 to 60% of itself, and typically moves a centre by 0.1 eV, or by 0.3 for an early metal's d and 0.7 for a metal's p."}, "notes": ["Our DFT code projects the states on free atoms' orbitals, made orthogonal by Löwdin's method, and our own script averages over energy, so counts and shares are approximate.", "A shell's centre is the mean energy of the middle 80% of its filled states, over all its element's atoms, and its marks are the means around their 10% and 90% points. Its count includes its share of the bonds, so a formally empty shell has one too.", "What a shell has below the lowest energy that is counted, as in the 2s bands of N, O and F, is left out, so its count can be short.", "Energies are from the valence-band top, and states are counted down to −12 eV, or −17 for Ba 5p. A shell may have gaps between its marks, so its centre is a mean and needn't be a level. Weight in a distant band can pull a mark far out, and the centre too.", "The shares of the highest filled and the lowest empty state are means over any states that are degenerate with them. Those within 0.3 eV can differ, since a flatter band nearby can outweigh that state.", "The rest of the states lies in shells that aren't named, such as most elements' outer s, or in no orbital, as between the atoms. Most metals' empty p shells aren't projected on, so their neighbours' counts and shares take in part of that weight.", "The empty d shell of Ba is projected on for the shares, and not for the counts.", "The d shells of Ba and Lu are wide enough to take in part of the neighbours' states, so their weight in the filled states can be too high.", "r²SCAN puts Lu's filled 4f levels too high, so their centre is too shallow, and their share of the highest filled states can be too high.", "These states are calculated without spin–orbit coupling, which would split Ba 5p and Lu 4f.", "The remaining notes are on the crystal's structure and ground state.", "The gap in r²SCAN is typically 20 to 30% too narrow, by our tests."], "structure": {"cell": {"a": 5.85, "c": 42.529}, "sites": [["Ba", "6c", 0, 0, 0.0871], ["Ba", "6c", 0, 0, 0.1887], ["Ba", "6c", 0, 0, 0.3638], ["Lu", "6c", 0, 0, 0.2753], ["Mo", "3a", 0, 0, 0], ["Mo", "6c", 0, 0, 0.4493], ["O", "18h", 0.1558, 0.8442, 0.4183], ["O", "18h", 0.1558, 0.8442, 0.9741], ["O", "18h", 0.1579, 0.8421, 0.5302]], "relaxed_in": "r²SCAN", "starting_structure": "a guess, made by putting other elements into another crystal's structure, and relaxing or resizing it with learned potentials"}, "values": {"filled_shells": {"Ba 5p": {"electrons_per_atom": 5.9, "centre_eV": -10.74, "lower_mark_eV": -11.2, "upper_mark_eV": -9.6}, "Lu 5d": {"electrons_per_atom": 1.4, "centre_eV": -2.59, "lower_mark_eV": -7.0, "upper_mark_eV": -1.0}, "Lu 4f": {"electrons_per_atom": 14.0, "centre_eV": -1.58, "lower_mark_eV": -2.0, "upper_mark_eV": -0.9}, "Mo 4d": {"electrons_per_atom": 3.4, "centre_eV": -4.2, "lower_mark_eV": -4.9, "upper_mark_eV": -3.3}, "O 2p": {"electrons_per_atom": 5.0, "centre_eV": -2.12, "lower_mark_eV": -4.4, "upper_mark_eV": -0.5}}, "shares_within_0.3_eV_of_the_valence_band_top_percent": {"O 2p": 88, "Lu 4f": 7, "Ba 5d": 2, "Lu 5d": 1, "the rest": 2}, "shares_within_0.3_eV_of_the_conduction_band_bottom_percent": {"Mo 4d": 59, "O 2p": 26, "Lu 5d": 6, "Ba 5d": 5, "the rest": 4}, "shares_of_the_highest_filled_state_percent": {"O 2p": 85, "Lu 4f": 11, "Ba 5d": 1, "the rest": 2}, "shares_of_the_lowest_empty_state_percent": {"Mo 4d": 61, "O 2p": 22, "Lu 5d": 7, "Ba 5d": 6, "the rest": 3}}, "ground_state": {"method": "r²SCAN", "program": "our DFT code", "energy_above_hull_meV_per_atom": 0, "magnetic_order": "none"}, "notes_on_the_results": {"notes": ["The highest energy at which Ba 5p holds most of the states is −10.29 eV, and the next band begins 5.00 eV above that."]}, "run_times": {"this_property": ["Our DFT code, r²SCAN single point with density of states, 2 runs (29 atoms, 5×5×5 k-mesh, 11×11×11 k-mesh for the density of states): 2.0 to 2.1 min each on 16 vCPUs (Intel Xeon).", "Of these, the runs added for the analysis of the shells (methods run: r²SCAN) used 33 vCPU-minutes.", "Of these, the runs added for the analysis of the band edges (methods run: r²SCAN) used 33 vCPU-minutes.", "A calculation may also rest on runs that weren't added for it."]}}